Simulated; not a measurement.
{"formula": "Ca4P6N12S", "space_group": "I-43m", "property": "lattice thermal conductivity", "of": {"temperature_K": 600}, "method": {"name": "the phonons' Boltzmann equation with three-phonon, four-phonon and isotope scattering, and wave-like tunnelling between branches, on forces from r²SCAN", "program": "The DFT code, phono3py 4.13 and FourPhonon 1.3, with our own scripts for the force constants", "known_error": "In our test of r²SCAN near 300 K on 44 crystals that are bonded in three dimensions, it lay typically 13% above single crystals' measured values and 50% above polycrystals', and one in ten was off by a factor of 2."}, "notes": ["The crystal is taken as perfectly ordered, and any mixing of its elements on one kind of site, as in a solid solution, would usually lower the conductivity, and greatly if their masses differ widely.", "The conductivity is a mean over directions, for the perfect lattice as it is at 0 K, whether or not that survives to this temperature.", "The force constants were fitted to the forces in 48 randomly displaced supercells, with Born charges found by perturbation theory with r²SCAN.", "The strongest bonds set the cubic forces' share, which says little of a loosely held atom.", "The carriers' medians are weighted by the heat that each mode carries, and that of the free path needn't be the product of the other two. These medians follow whichever modes still carry the heat, so more scattering can raise them.", "Branches are counted from the lowest at each wavevector.", "The phonons' mesh has 343 wavevectors, and a listed mode's share of the heat is that of all its equivalent wavevectors together. The modes nearest Γ also stand for the longer waves that the mesh misses, so their shares, and those of the lowest frequencies, depend on the mesh. The four-phonon rates are sampled at random, so the lifetime and share of a mode that is scattered mostly that way can be far off.", "Tunnelling between branches is in the conductivity, and is left out of the shares of the heat and of the medians.", "The grains' walls are taken to scatter every phonon.", "Wavevectors q are in the reciprocal axes of the conventional cell.", "The remaining notes are on the crystal's structure and ground state.", "The gap in r²SCAN is typically 20 to 30% too narrow, by our tests."], "values": {"conductivity_W_per_m_K": 2.6, "isotopically_pure_conductivity_W_per_m_K": 2.6, "conductivity_in_100_nm_grains_W_per_m_K": 2.4, "frequency_below_which_heat_is_carried_in_100_nm_grains_cm-1": {"50%": 175, "90%": 614}, "percent_of_heat_by_the_lowest_three_branches_in_100_nm_grains": 31, "lattice_thermal_diffusivity_mm2_per_s": 1.0, "isochoric_heat_capacity_MJ_per_m3_K": 2.48, "heat_carriers": {"median_free_path_nm": 1.9, "median_speed_km_per_s": 2.9, "median_lifetime_ps": 0.76, "percent_of_heat_capacity_that_carries_half_the_heat": 7.0}, "frequency_below_which_heat_is_carried_cm-1": {"50%": 162, "90%": 598}, "percent_of_heat_by_frequency_cm-1": {"0 to 100": 33, "100 to 200": 23, "200 to 300": 11, "300 to 400": 9, "400 to 500": 9, "500 to 600": 6, "600 to 700": 6, "over 700": 4}, "percent_of_heat_by_branch": {"1": 19, "2": 8, "3": 9, "4": 2, "5": 3, "6": 2, "7 to 69": 58}, "modes_that_carry_the_most_heat": [{"branch": 1, "at": "q = (1/7, 1/7, 0)", "equivalent_wavevectors": 12, "frequency_cm-1": 32, "speed_km_per_s": 4.1, "lifetime_ps": 15, "percent_of_heat": 11.7}, {"branch": 2, "at": "q = (1/7, 1/7, 0)", "equivalent_wavevectors": 12, "frequency_cm-1": 40, "speed_km_per_s": 4.6, "lifetime_ps": 2.7, "percent_of_heat": 2.8}, {"branch": 3, "at": "q = (1/7, 1/7, 0)", "equivalent_wavevectors": 12, "frequency_cm-1": 68, "speed_km_per_s": 7.8, "lifetime_ps": 0.95, "percent_of_heat": 2.7}, {"branch": 1, "at": "q = (2/7, 1/7, 1/7)", "equivalent_wavevectors": 24, "frequency_cm-1": 57, "speed_km_per_s": 3.5, "lifetime_ps": 2.8, "percent_of_heat": 2.3}, {"branch": 12, "at": "q = (3/7, 1/7, 0)", "equivalent_wavevectors": 24, "frequency_cm-1": 162, "speed_km_per_s": 4.9, "lifetime_ps": 1.0, "percent_of_heat": 1.6}, {"branch": 3, "at": "q = (2/7, 0, 0)", "equivalent_wavevectors": 6, "frequency_cm-1": 94, "speed_km_per_s": 7.9, "lifetime_ps": 1.2, "percent_of_heat": 1.4}, {"branch": 2, "at": "q = (2/7, 1/7, 1/7)", "equivalent_wavevectors": 24, "frequency_cm-1": 58, "speed_km_per_s": 3.6, "lifetime_ps": 1.4, "percent_of_heat": 1.2}, {"branch": 18, "at": "q = (5/7, 1/7, 0)", "equivalent_wavevectors": 24, "frequency_cm-1": 239, "speed_km_per_s": 4.5, "lifetime_ps": 0.94, "percent_of_heat": 1.1}], "heat_capacity_weighted_anharmonic_linewidth_percent_of_frequency": 3.7, "cubic_forces_at_classical_thermal_displacements_percent_of_harmonic": 17, "four_phonon_percent_of_heat_carrying_phonons_scattering": 27, "tunnelling_percent_of_conductivity": 35}, "structure": {"cell": {"a": 8.662}, "sites": [["Ca", "8c", 0.1802, 0.1802, 0.1802], ["P", "12d", 0.25, 0.5, 0], ["N", "24g", 0.1503, 0.1503, 0.4497], ["S", "2a", 0, 0, 0]], "relaxed_in": "r²SCAN", "starting_structure": "a guess, made by putting other elements into another crystal's structure, and relaxing or resizing it with learned potentials"}, "ground_state": {"method": "r²SCAN", "program": "dft", "energy_above_hull_meV_per_atom": 1, "magnetic_order": "none"}, "notes_on_the_results": {"notes": ["The conductivity would be 39% higher without four-phonon scattering, and unchanged in the relaxation-time approximation.", "Our own correction for the longest sound waves, which phono3py's mesh samples poorly, gives 6% of the conductivity.", "Tunnelling isn't calculated again for the mean values without four-phonon scattering, with one isotope of each element and in grains, but is held at 0.89 W/(m K).", "By the fitted force constants, the lowest optical mode at Γ is 85 cm⁻¹, with 54% of its kinetic energy on Ca, 32% on N and 14% on P; and the lowest mode of the waves that double the cell, at N, is 68 cm⁻¹, with 42% of its kinetic energy on Ca, 23% on S, 22% on N and 13% on P.", "A separate calculation of its harmonic spectrum, by frozen waves, found no imaginary mode at its own wavevectors."]}, "run_times": {"this_property": ["Drawing of randomly displaced supercells: 2 s on 4 vCPUs (Intel Xeon).", "r²SCAN single point, 46 runs: from 6 s (69 atoms, 4 k-points) to 33 s (115 atoms, 2×2×2 k-mesh) on 16 vCPUs, summing to 9.8 min.", "r²SCAN single point, 6 runs: from 13 s (69 atoms, 2 k-points) to 26 s (115 atoms, 1 k-point) on 4 vCPUs, summing to 1.7 min.", "r²SCAN DFPT permittivity and Born charges with their ground state (23 atoms, 3×3×3 k-mesh, further k-points of its own for the field's response): 17 s on 16 vCPUs (AMD EPYC).", "phono3py and FourPhonon, phonon Boltzmann transport with three-phonon scattering and randomly sampled four-phonon processes, after a fit of force constants to given forces (23 atoms, 343 three-phonon q-points): 2.0 min on 16 vCPUs (AMD EPYC).", "Together these used 3.4 vCPU-hours."]}}